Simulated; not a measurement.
{"formula": "Sr5SiSb2", "space_group": "Pnma", "property": "band gap", "method": {"name": "HSE06, without phonons or spin–orbit coupling, but for the values that name the coupling", "program": "dft", "known_error": "In our tests on 27 semiconductors to which it gave under 1 eV, HSE06 missed the measured gap by 0.2 eV on average."}, "notes": ["The change that spin–orbit coupling makes to the gap is from HSE06 made self-consistent with it."], "structure": {"cell": {"a": 13.569, "b": 9.879, "c": 8.465}, "sites": [["Sr", "4c", 0.0002, 0.25, 0.0518], ["Sr", "4c", 0.194, 0.25, 0.6567], ["Sr", "4c", 0.2849, 0.25, 0.1792], ["Sr", "8d", 0.0835, 0.525, 0.3306], ["Si", "4c", 0.0066, 0.25, 0.4463], ["Sb", "8d", 0.1695, 0.0047, 0.9523]], "relaxed_in": "r²SCAN+rVV10", "starting_structure": "a guess, made by putting other elements into another crystal's structure, and relaxing or resizing it with learned potentials"}, "values": {"band_gap_eV": 0.93, "gap_type": "direct", "valence_top_at": "Γ", "conduction_bottom_at": "Γ", "least_direct_gap_eV": 0.93, "band_gap_with_spin_orbit_eV": 0.89, "least_direct_gap_with_spin_orbit_eV": 0.89}, "ground_state": {"method": "r²SCAN+rVV10", "program": "dft", "energy_above_hull_meV_per_atom": 3, "band_gap_eV": 0.75, "band_gap_with_spin_orbit_eV": 0.72, "magnetic_order": "none"}, "run_times": {"this_property": ["HSE06 single point with band energies (32 atoms, 4 k-points, bands at 6 k-points): 34 s on 32 vCPUs (AMD EPYC).", "HSE06 single point (32 atoms, 4 k-points): 18 s on 32 vCPUs (AMD EPYC).", "HSE06+SOC single point (32 atoms, 4 k-points): 84 s on 32 vCPUs (AMD EPYC).", "Together these used 73 vCPU-minutes."]}}